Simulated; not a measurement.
{"material": "amorphous As₂₅Se₆₅.₂Te₉.₈", "family": "chalcogenide glasses", "design": {"Ge": 0, "As": 25, "Sb": 0, "Si": 0, "Ga": 0, "chalcogens": {"Se": 87, "Te": 13}}, "nominal_atomic_percent": {"As": 25, "Se": 65.25, "Te": 9.75}, "method": "One small cell of this glass, which a learned potential quenched from the melt. r²SCAN-D3 in the DFT code relaxed the atoms without spin, in a cell whose volume the potential had set, and HSE06 was run on the result. A gap lies between a cell's highest filled and lowest empty levels at Γ. The gap without tail states leaves about four orbitals per hundred atoms out of each band. The formation energy is from the elements' crystals, with no correction. The quench is many orders of magnitude faster than any real melt's, and the glass has no hydrogen or pores, so a deposited film may be denser or lighter. This composition may crystallise or unmix when it is really melted. In tests r²SCAN-D3 lowered the potential's resting cells by 20 to 75 meV/atom, so the potential's structures are approximate.", "check_against_measurements": "None of these values has been checked against measurements.", "atoms_in_the_cell": {"As": 20, "Se": 52, "Te": 8}, "shows_crystalline_order": false, "formation_energy_ev_per_atom": 0.031, "r2scan_gap_ev": 0.949, "r2scan_gap_without_tail_states_ev": 1.431, "hse06_gap_ev": 1.446, "hse06_gap_without_tail_states_ev": 1.927, "relaxation": {"converged": true, "steps": 16, "energy_change_ev": -2.297, "largest_force_left_ev_per_angstrom": 0.052}, "structure_from_the_learned_potential": {"cubic_cell_side_angstrom": 13.553, "positions_angstrom": {"As": [[1.743, 1.288, 2.562], [10.207, 12.78, 2.248], [4.411, 9.692, 0.83], [2.364, 6.949, 0.717], [7.931, 5.92, 5.404], [11.049, 6.894, 10.353], [6.425, 11.828, 12.609], [2.67, 9.661, 5.425], [1.634, 12.554, 6.798], [0.917, 12.249, 9.155], [2.922, 2.949, 13.407], [9.607, 11.905, 6.507], [5.152, 6.716, 6.92], [8.564, 5.012, 12.106], [8.507, 2.39, 9.852], [1.172, 4.713, 2.935], [3.439, 1.66, 7.599], [5.142, 9.467, 3.218], [8.326, 7.381, 8.437], [4.961, 2.741, 10.563]], "Se": [[3.013, 7.07, 8.054], [10.626, 9.199, 13.472], [0.694, 5.191, 0.599], [11.982, 3.081, 8.757], [1.821, 10.022, 9.088], [10.121, 7.477, 3.097], [3.921, 12.839, 7.435], [0.342, 9.822, 4.682], [12.16, 11.866, 8.465], [6.226, 4.688, 4.155], [3.516, 7.869, 4.009], [8.96, 8.113, 10.666], [10.376, 9.625, 6.21], [0.819, 4.539, 6.479], [9.849, 4.704, 4.623], [2.28, 4.861, 8.307], [3.784, 11.277, 4.03], [4.94, 1.752, 12.768], [7.309, 1.206, 1.644], [7.988, 7.887, 3.989], [1.173, 1.368, 6.737], [11.526, 2.077, 6.65], [5.804, 0.894, 3.478], [8.271, 5.444, 0.908], [4.687, 12.076, 0.708], [6.398, 5.964, 8.865], [10.102, 5.716, 8.455], [9.472, 1.536, 2.486], [10.962, 5.276, 12.158], [7.937, 11.723, 4.747], [12.985, 6.358, 3.498], [5.346, 5.939, 12.051], [6.454, 1.19, 9.445], [11.916, 9.56, 7.986], [11.758, 13.036, 4.119], [8.175, 11.563, 8.463], [7.024, 0.259, 5.353], [1.23, 10.313, 12.87], [10.764, 9.603, 2.229], [9.821, 0.35, 9.794], [8.467, 2.591, 12.257], [5.553, 9.417, 9.872], [2.875, 1.697, 9.942], [4.901, 11.481, 10.736], [3.52, 2.984, 2.216], [13.426, 2.714, 3.165], [0.738, 8.765, 0.996], [9.397, 2.909, 6.108], [11.939, 1.288, 10.256], [4.667, 4.547, 5.916], [1.379, 1.117, 0.18], [11.715, 13.015, 0.347]], "Te": [[10.425, 11.489, 12.32], [0.292, 9.015, 10.861], [0.052, 6.93, 5.868], [5.729, 5.524, 1.004], [6.838, 9.377, 13.47], [6.419, 9.99, 7.5], [0.321, 11.967, 3.24], [3.006, 6.99, 11.711]]}}, "structure_relaxed_by_dft": {"cubic_cell_side_angstrom": 13.553, "positions_angstrom": {"As": [[1.31, 1.421, 2.762], [10.137, 12.966, 2.032], [4.72, 9.469, 0.944], [2.533, 6.987, 0.559], [8.133, 5.758, 5.247], [10.953, 6.892, 10.58], [6.276, 11.851, 12.724], [2.521, 9.762, 5.397], [2.172, 12.451, 6.77], [1.063, 12.114, 8.989], [2.858, 2.798, 0.073], [9.545, 11.633, 6.375], [5.366, 6.313, 6.909], [8.391, 4.934, 12.07], [8.195, 2.386, 9.885], [1.305, 4.995, 3.054], [3.368, 1.87, 7.837], [5.127, 9.434, 3.391], [8.364, 7.336, 8.448], [4.834, 2.536, 10.826]], "Se": [[3.255, 6.961, 7.946], [11.175, 9.187, 13.203], [0.785, 5.352, 0.704], [12.314, 3.092, 8.768], [1.672, 9.825, 9.083], [10.394, 7.364, 3.026], [4.306, 13.205, 7.605], [0.159, 10.201, 4.802], [12.205, 11.958, 8.467], [6.347, 4.582, 4.088], [3.445, 7.864, 4.167], [8.825, 8.045, 10.72], [10.511, 9.443, 6.194], [0.623, 4.844, 6.3], [10.117, 4.559, 4.549], [1.819, 5.179, 8.306], [3.704, 11.314, 4.011], [4.768, 1.467, 12.987], [7.259, 1.415, 1.56], [8.067, 7.588, 3.698], [1.422, 1.186, 6.567], [11.717, 2.045, 6.781], [5.901, 0.7, 3.538], [8.057, 5.674, 0.772], [4.41, 11.908, 0.717], [6.551, 5.776, 8.926], [10.245, 5.815, 8.534], [9.392, 1.686, 2.372], [10.767, 5.218, 12.294], [7.905, 11.247, 4.676], [13.364, 6.861, 3.358], [5.457, 6.529, 12.017], [6.26, 0.928, 9.678], [11.574, 9.727, 8.324], [12.05, 13.413, 3.467], [8.106, 11.542, 8.324], [7.401, 0.052, 5.061], [1.474, 10.446, 12.801], [11.027, 9.349, 2.055], [9.753, 0.514, 9.653], [8.278, 2.533, 12.263], [5.697, 9.247, 9.802], [2.671, 1.686, 10.168], [4.662, 10.827, 11.175], [3.389, 2.704, 2.42], [13.288, 3.203, 3.294], [1.103, 8.986, 0.998], [9.633, 2.782, 6.073], [11.664, 1.507, 10.477], [5.039, 4.088, 6.001], [1.047, 1.184, 0.364], [11.33, 13.042, 13.453]], "Te": [[10.038, 11.257, 12.212], [0.108, 9.172, 11.005], [13.331, 7.259, 5.898], [5.477, 6.008, 0.995], [7.268, 9.743, 0.366], [6.118, 10.183, 7.458], [0.075, 11.555, 2.635], [2.919, 6.958, 11.563]]}}, "run_times": ["a learned potential's quench at 0.5 K/ps in LAMMPS, 4 melts to a run, 4 runs (400 atoms): 4,493 to 4,528 s each on 4 vCPUs (AMD EPYC).", "a learned potential's quench of 6 small cells in LAMMPS (80 atoms): 227 s on 4 vCPUs (AMD EPYC).", "r²SCAN-D3 relaxation, 6 runs (78 to 81 atoms): 218 to 901 s each on 16 vCPUs (AMD EPYC, Intel Xeon).", "r²SCAN-D3 single point, 6 runs (78 to 81 atoms): 10 to 23 s each on 16 vCPUs (AMD EPYC, Intel Xeon).", "HSE06 single point, 6 runs (78 to 81 atoms): 30 to 57 s each on 16 vCPUs (AMD EPYC, Intel Xeon)."]}